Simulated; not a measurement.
{"series": "Adsorption of the hydrogen halides on Si(110), with one H on each top Si atom", "what_changes": "the halogen", "about": "These values are gathered from the members' own records, and the series may have further members that aren't given here. A pair of members is compared in the methods that have both. The methods disagree on it if two put it in opposite orders, each by more than any stated margin, and it's otherwise too close to tell if one is within that margin. Signs are counted likewise. A percentage is null where the mean size is within the margin. Agreement between methods doesn't show that they're right.", "quantities": [{"quantity": "adsorption energy, in eV", "methods_and_checks": ["Plane-wave PAW DFT, with one adsorbate in a periodic slab's cell. A learned potential proposed the poses, r²SCAN+rVV10 relaxed the best, and the other functionals took its lowest structure, which they relaxed again on metals and left as it was elsewhere, so another form may be lower in them. Each value is for the lowest structure found in which the adsorbate stays whole, counted from the clean slab and the free adsorbate, and is negative for binding. A member that reacted in every start, or in effect in its lowest structure, is missing. Reactions weren't searched for and no barrier was calculated, so a member with no remark on a lower product may be only metastable too. Members can also differ in their cell, as each one's coverage shows, and unlike surfaces in their slab's thickness and in how fully they're ended."], "members": [{"member": "HF", "note": "0.8 per nm²; no bond to the surface; its class is unchecked against measurements", "r²SCAN+rVV10": -0.15, "rev-vdW-DF2": -0.13, "RPBE-D3": -0.12, "HSE06-D3": -0.13, "ωB97M-V": -0.12}, {"member": "HCl", "note": "0.8 per nm²; no bond to the surface; its class is unchecked against measurements", "r²SCAN+rVV10": -0.14, "rev-vdW-DF2": -0.14, "RPBE-D3": -0.15, "HSE06-D3": -0.17, "ωB97M-V": -0.14}, {"member": "HBr", "note": "0.8 per nm²; no bond to the surface; its class is unchecked against measurements", "r²SCAN+rVV10": -0.15, "rev-vdW-DF2": -0.15, "RPBE-D3": -0.16, "HSE06-D3": -0.2, "ωB97M-V": -0.15}], "agreement": {"margin": 0.05, "all methods": {"on_each_member's_sign": {"agree": 3, "disagree": 0}, "on_each_pair's_order": {"agree": 0, "disagree": 0, "too_close_to_tell": 3}}, "rev-vdW-DF2 against r²SCAN+rVV10": {"on_each_member's_sign": {"agree": 3, "disagree": 0}, "on_each_pair's_order": {"agree": 0, "disagree": 0, "too_close_to_tell": 3}, "mean_difference": 0.00667, "mean_absolute_difference_as_percent_of_the_mean_size": 4.5, "mean_absolute_difference_in_changes_between_members_as_percent_of_their_mean_size": null}, "RPBE-D3 against r²SCAN+rVV10": {"on_each_member's_sign": {"agree": 3, "disagree": 0}, "on_each_pair's_order": {"agree": 0, "disagree": 0, "too_close_to_tell": 3}, "mean_difference": 0.00333, "mean_absolute_difference_as_percent_of_the_mean_size": 11.4, "mean_absolute_difference_in_changes_between_members_as_percent_of_their_mean_size": null}, "HSE06-D3 against r²SCAN+rVV10": {"on_each_member's_sign": {"agree": 3, "disagree": 0}, "on_each_pair's_order": {"agree": 0, "disagree": 0, "too_close_to_tell": 3}, "mean_difference": -0.02, "mean_absolute_difference_as_percent_of_the_mean_size": 22.7, "mean_absolute_difference_in_changes_between_members_as_percent_of_their_mean_size": null}, "ωB97M-V against r²SCAN+rVV10": {"on_each_member's_sign": {"agree": 3, "disagree": 0}, "on_each_pair's_order": {"agree": 0, "disagree": 0, "too_close_to_tell": 3}, "mean_difference": 0.01, "mean_absolute_difference_as_percent_of_the_mean_size": 6.8, "mean_absolute_difference_in_changes_between_members_as_percent_of_their_mean_size": null}}}]}